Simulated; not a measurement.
{"formula": "LaSCl", "space_group": "P2_1/c", "property": "band gap", "method": {"name": "HSE06, without phonons or spin–orbit coupling, but for the values that name the coupling", "program": "dft", "known_error": "In our tests on 150 semiconductors to which it gave 1 to 4 eV, HSE06 missed the measured gap by 0.3 eV on average, and was up to about 1 eV too narrow in ionic ones."}, "notes": ["HSE06's band edges were sought on its k-mesh, at points where the ground state's bands lie at or near their edges, and where its own levels pointed to a narrower gap. So a place that symmetry doesn't fix is usually taken from those bands, and is only rough.", "Coordinates of k are in the reciprocal axes of the conventional cell."], "structure": {"cell": {"a": 7.045, "b": 6.966, "c": 7.129, "beta": 101.69}, "sites": [["La", "4e", 0.1923, 0.0402, 0.2919], ["S", "4e", 0.0546, 0.7471, 0.5122], ["Cl", "4e", 0.4493, 0.191, 0.6438]], "relaxed_in": "r²SCAN+rVV10", "starting_structure": "a guess, made by putting other elements into another crystal's structure, and relaxing or resizing it with learned potentials"}, "values": {"band_gap_eV": 3.93, "gap_type": "indirect", "valence_top_at": "zone-boundary point k = (0, 0.5, 0)", "conduction_bottom_at": "near k = (0.45, 0.2, 0)", "least_direct_gap_eV": 4.02, "least_direct_gap_at": "near k = (0.48, 0.31, 0)", "band_gap_with_spin_orbit_eV": 3.93}, "ground_state": {"method": "r²SCAN+rVV10", "program": "dft", "energy_above_hull_meV_per_atom": 11, "band_gap_eV": 3.26, "magnetic_order": "none"}, "notes_on_the_results": {"notes": ["Spin–orbit coupling doesn't change the gap in r²SCAN on this structure, and so is taken not to change HSE06's."]}, "run_times": {"this_property": ["HSE06 single point with band energies (12 atoms, 3×3×3 k-mesh, bands at 12 k-points): 14 s on 16 vCPUs (AMD EPYC).", "r²SCAN single point, 2 runs (12 atoms): 15 s (36 k-points) and 39 s (126 k-points) on 4 vCPUs (Intel Xeon).", "r²SCAN single point with band energies, 2 runs (12 atoms, 36 k-points): 7 s (bands at 90 k-points) and 13 s (bands at 52 k-points) on 16 vCPUs (Intel Xeon).", "r²SCAN single point with band energies (12 atoms, 36 k-points, bands at 39 k-points): 35 s on 4 vCPUs (Intel Xeon).", "r²SCAN+SOC single point with band energies (12 atoms, 36 k-points, with a search for the band edges over many further k-points): 9 s on 16 vCPUs (AMD EPYC).", "Together these used 17 vCPU-minutes.", "Of these, the runs added for a study of the band edges with spin–orbit coupling (methods run: r²SCAN, r²SCAN+SOC) used 14 vCPU-minutes.", "A calculation may also rest on runs that weren't added for it."]}}